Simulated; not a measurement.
{"material": "P6₃/mmc NiSb(10-11) on P4/nmm SrHCl(001)", "family": "metals on semiconductors and insulators", "design": {"substrate": "SrHCl", "film": "NiSb", "fit": 1}, "method": "One abrupt interface between two stoichiometric slabs in vacuum, at 0 K, with the film strained to the substrate. Indices are on the axes of each space group's standard setting. Each crystal was relaxed beforehand in r²SCAN+rVV10 in VASP. The learned potential PET-MAD ranked its faces and endings, and with D3 chose the arrangement, and but for magnetic metals and some other magnets set the film's thinning and inner displacements and each slab's far face, which DFT holds as they are. r²SCAN+rVV10 in our DFT code (PAW, 480 eV, dipole correction) relaxed up to 6 Å on each side of the interface, and the same atoms of each slab alone, for up to three pairs of endings. The values are those of the pair with the highest work of separation less the cost of its two cuts, which is the potential's less what the bare slabs gain in DFT. Band edges are those of the unstrained bulk crystals in HSE06, plus any spin–orbit shift from r²SCAN in VASP, lined up by the atoms' potentials in each slab's middle, and followed to the interface along any field there.", "check_against_measurements": {"summary": "The barriers were compared with published measurements on 249 pairs, whatever face was measured and with a pair's two barriers related by its measured gap, and were 0.45 eV off for electrons and 0.53 for holes (root mean square), with the largest misses on wide gaps. Their differences between two substrates under one metal beat predicting none, though for electrons only narrowly without the gaps of over 5 eV, but those between two metals on one substrate didn't: they were 0.44 eV off against 0.38, though 70% of those measured at 0.2 eV or more had the right sign. The works were compared with those of 62 pairs, mostly from liquid drops on ceramics or glass and then raised by 28% (the median by which the solid metals' calculated surface energies exceed their liquids' measured surface tensions), and were 0.76 J/m² too high on average, most of all on nitrides, SiC and diamond, and their differences were worse than predicting none (1.04 against 0.54 J/m²). The dipole is unchecked. Where two metals' barriers were calculated to differ by 0.65 eV or more, the measured difference was typically a third of that, so a ranking of metals is the calculation's, and may not hold in real contacts. The 25 electron barriers that were calculated at 0.6 eV or less, with 1.5 eV or more for holes, were 0.5 eV too low on average. About a fifth of the library was added after this comparison: most of its magnets, ordered alloys and semimetals, every crystal of over 24 atoms, and those with Pr, Nd or a noble gas. Eleven electron barriers with those metals, seven of them Cr's, were then 0.77 eV off, or 0.43 without Cr on BN, which was 2.2 eV too low. Three more were stopped unfinished.", "properties": {"electron barrier": {"bar": "missed, with an error in a change of substrate of 0.63 eV, against a bar of 0.40 and 1.31 for predicting no change", "least_change_taken_as_resolved": "0.65 eV"}, "hole barrier": {"bar": "missed, with an error in a change of substrate of 0.80 eV, against a bar of 0.40 and 1.71 for predicting no change", "least_change_taken_as_resolved": "0.8 eV"}}, "failed": {"a barrier's change between two metals on one substrate": "an error of 0.44 eV, against a bar of 0.40 and 0.38 for predicting no change", "work of separation": "an error in a change of 1.04 J/m², against a bar of 0.45 and 0.54 for predicting no change"}}, "known_limit": "Against measurements of liquid metals on crystals with a gap, this method's works of separation did worse than predicting no change. They are those of ideal, clean faces, and can be many times the measured ones, above all on diamond, SiC and nitrides.", "warnings": ["Nothing tests how far the two crystals would react in time, or whether this interface could be grown. Other faces, endings or oxygen contents can give very different values."], "substrate": {"formula": "SrHCl", "space_group": "P4/nmm", "lattice_lengths_A": [4.085, 4.085, 6.942], "face": "(001)", "cells_in_the_ending": 1, "outer_planes_before_relaxing": "Cl, Sr at 1.0 Å, H₂ at 2.4 Å", "on_the_relaxed_bare_face": "each element's outermost atom lies at a depth of 0.0 Å for Cl, 1.1 Å for Sr and 2.5 Å for H", "hse06_gap_eV": 5.04, "r2scan_rvv10_gap_without_spin_orbit_coupling_eV": 4.34, "spin_orbit_coupling_included": true, "bare_ionisation_energy_eV": 6.93, "bare_electron_affinity_eV": 1.88}, "film": {"formula": "NiSb", "space_group": "P6_3/mmc", "lattice_lengths_A": [3.915, 3.915, 5.102], "face": "(10-11)", "cells_in_the_ending": 1, "outer_planes_before_relaxing": "Ni, NiSb at 1.3 Å, Sb at 1.6 Å, Ni at 2.8 Å", "on_the_relaxed_bare_face": "each element's outermost atom lies at a depth of 0.0 Å for Ni and 0.7 Å for Sb", "note": "The lattice lengths are the unstrained crystal's, and the bare levels the strained film's.", "bare_work_function_eV": 4.52}, "fit": "2 cells of NiSb(10-11) on 3 of SrHCl(001), with [1-210] along [100], in 50.1 Å² and 94 atoms; the film is strained by +4.3% and +0.0% in the plane and −1.5% along its normal", "values": {"electron_barrier_eV": 1.98, "hole_barrier_eV": 3.06, "work_of_separation_J_per_m2": 0.51, "shortest_distance_across_A": 2.33, "interface_dipole_eV": 0.66}, "standard_errors": {}, "definitions": {"electron_barrier_eV": "The substrate's conduction edge less the Fermi level.", "hole_barrier_eV": "The Fermi level less the substrate's valence edge.", "work_of_separation_J_per_m2": "The energy to part the interface into two relaxed slabs, with the film still strained.", "shortest_distance_across_A": "The shortest distance between an atom of the substrate and one of the film.", "interface_dipole_eV": "How far joining raises the film's levels against the substrate's, from where a common vacuum level puts them."}, "search": ["the learned potential PET-MAD, with D3's dispersion, relaxed 32 placings of 2 pairs of endings, and has a work of separation of 0.54 J/m² for this one", "SrHCl ends, before relaxing and in one cell of its face, in Cl, Sr at 1.0 Å, H₂ at 2.4 Å", "NiSb ends, before relaxing and in one cell of its face, in Ni, NiSb at 1.3 Å, Sb at 1.6 Å, Ni at 2.8 Å"], "other_endings": ["in the same DFT with NiSb ending in NiSb, Sb at 0.5 Å, Ni at 1.6 Å, NiSb at 2.9 Å, which ranks 0.24 J/m² behind: electron barrier 2.74 eV, hole barrier 2.30 eV, dipole +0.09 eV and work of separation 0.26 J/m², with a bare work function of 4.71 eV for NiSb and Sb–Cl nearest across (its joined cell's furthest atom, of Sb, moved 0.28 Å)"], "bonding": "shortest distance across 2.33 Å (Ni–Cl, the film's atom first); contacts within 1.17 times their covalent radii and 0.7 Å of both atoms' shortest: Ni–Cl 4.0 per nm² at 2.33–2.34 Å", "structure": {"cell_A": [[4.085, 0.0, 0.0], [0.0, 12.254, 0.0], [0.0, 0.0, 48.0]], "symbols": "Cl Sr H H Sr Cl Cl Sr H H Sr Cl Cl Sr H H Sr Cl Cl Sr H H Sr Cl Cl Sr H H Sr Cl Cl Sr H H Sr Cl Cl Sr H H Sr Cl Cl Sr H H Sr Cl Cl Sr H H Sr Cl Sb Ni Sb Ni Sb Ni Sb Ni Sb Ni Sb Ni Sb Ni Sb Ni Sb Ni Sb Ni Sb Ni Sb Ni Sb Ni Sb Ni Sb Ni Sb Ni Sb Ni Sb Ni Sb Ni Sb Ni", "substrate_atoms": 54, "positions_from_the_learned_potential_A": [[2.04, 0.0, 7.4], [0.0, 2.05, 8.51], [0.0, 0.0, 9.92], [2.04, 2.04, 9.92], [2.04, 0.0, 11.31], [0.0, 2.04, 12.36], [2.04, 0.0, 14.42], [0.0, 2.04, 15.45], [0.0, 0.0, 16.86], [2.04, 2.04, 16.86], [2.04, 0.0, 18.27], [0.0, 2.04, 19.31], [2.04, 0.0, 21.36], [0.01, 2.06, 22.42], [0.02, 0.02, 23.71], [2.06, 2.09, 23.82], [2.07, 12.22, 25.11], [0.04, 1.88, 26.17], [2.04, 4.09, 7.4], [0.0, 6.13, 8.51], [0.0, 4.09, 9.92], [2.04, 6.13, 9.92], [2.04, 4.09, 11.31], [0.0, 6.13, 12.36], [2.04, 4.08, 14.42], [0.0, 6.13, 15.45], [0.0, 4.08, 16.86], [2.04, 6.13, 16.86], [2.04, 4.08, 18.27], [0.0, 6.13, 19.31], [2.04, 4.08, 21.36], [4.07, 6.11, 22.45], [4.07, 4.08, 23.91], [2.0, 6.09, 23.85], [2.02, 4.06, 25.35], [3.98, 6.19, 26.2], [2.04, 8.17, 7.4], [0.0, 10.21, 8.51], [0.0, 8.17, 9.92], [2.04, 10.21, 9.92], [2.04, 8.17, 11.31], [0.0, 10.21, 12.36], [2.04, 8.17, 14.42], [0.0, 10.21, 15.45], [0.0, 8.17, 16.86], [2.04, 10.21, 16.86], [2.04, 8.17, 18.27], [0.0, 10.21, 19.31], [2.04, 8.17, 21.36], [0.01, 10.2, 22.41], [4.07, 8.14, 23.78], [2.06, 10.19, 23.72], [2.04, 8.22, 25.21], [0.05, 10.27, 25.98], [1.1, 1.75, 40.6], [1.1, 6.3, 40.21], [3.14, 4.77, 40.23], [3.14, 2.37, 39.01], [1.1, 6.14, 37.78], [3.14, 4.49, 37.63], [1.1, 2.79, 37.47], [3.15, 6.61, 36.21], [3.14, 4.28, 35.05], [1.1, 2.6, 34.85], [1.1, 7.06, 34.64], [1.1, 4.73, 33.46], [1.13, 2.4, 32.25], [1.11, 6.86, 32.08], [3.15, 5.19, 31.93], [3.21, 2.85, 30.69], [1.2, 6.66, 29.52], [3.24, 4.98, 29.44], [1.22, 3.46, 29.1], [3.23, 7.13, 28.18], [3.14, 7.88, 40.6], [3.14, 0.17, 40.21], [1.1, 10.89, 40.23], [1.1, 8.5, 39.01], [3.15, 0.01, 37.78], [1.1, 10.62, 37.63], [3.14, 8.92, 37.47], [1.1, 0.48, 36.21], [1.1, 10.4, 35.05], [3.15, 8.73, 34.85], [3.14, 0.93, 34.64], [3.15, 10.86, 33.46], [3.12, 8.55, 32.26], [3.12, 0.71, 32.04], [1.09, 11.32, 31.9], [1.05, 9.0, 30.72], [3.01, 0.47, 29.45], [0.99, 11.1, 29.36], [3.05, 9.43, 29.08], [0.97, 1.14, 28.21]], "relaxed_positions_A": [[2.04, 0.0, 7.4], [0.0, 2.05, 8.51], [0.0, 0.0, 9.92], [2.04, 2.04, 9.92], [2.04, 0.0, 11.31], [0.0, 2.04, 12.36], [2.04, 0.0, 14.42], [0.0, 2.04, 15.45], [0.0, 0.0, 16.86], [2.04, 2.04, 16.86], [2.04, 0.0, 18.27], [0.0, 2.04, 19.31], [2.04, 0.0, 21.36], [0.01, 2.05, 22.37], [0.03, 0.03, 23.71], [2.07, 2.08, 23.81], [2.08, 12.22, 25.09], [0.08, 1.89, 26.22], [2.04, 4.09, 7.4], [0.0, 6.13, 8.51], [0.0, 4.09, 9.92], [2.04, 6.13, 9.92], [2.04, 4.09, 11.31], [0.0, 6.13, 12.36], [2.04, 4.08, 14.42], [0.0, 6.13, 15.45], [0.0, 4.08, 16.86], [2.04, 6.13, 16.86], [2.04, 4.08, 18.27], [0.0, 6.13, 19.31], [2.04, 4.08, 21.36], [4.07, 6.12, 22.39], [4.07, 4.08, 23.89], [2.0, 6.1, 23.83], [2.03, 4.08, 25.27], [3.95, 6.23, 26.25], [2.04, 8.17, 7.4], [0.0, 10.21, 8.51], [0.0, 8.17, 9.92], [2.04, 10.21, 9.92], [2.04, 8.17, 11.31], [0.0, 10.21, 12.36], [2.04, 8.17, 14.42], [0.0, 10.21, 15.45], [0.0, 8.17, 16.86], [2.04, 10.21, 16.86], [2.04, 8.17, 18.27], [0.0, 10.21, 19.31], [2.04, 8.17, 21.36], [0.01, 10.21, 22.37], [4.07, 8.15, 23.75], [2.06, 10.21, 23.71], [2.03, 8.22, 25.15], [0.06, 10.26, 26.01], [1.09, 1.7, 40.69], [1.09, 6.24, 40.3], [3.13, 4.71, 40.32], [3.13, 2.32, 39.1], [1.09, 6.08, 37.86], [3.13, 4.44, 37.72], [1.09, 2.74, 37.56], [3.13, 6.56, 36.3], [3.13, 4.22, 35.14], [1.09, 2.55, 34.94], [1.09, 7.01, 34.73], [1.09, 4.68, 33.54], [1.11, 2.37, 32.31], [1.11, 6.82, 32.16], [3.14, 5.14, 32.02], [3.19, 2.83, 30.76], [1.22, 6.64, 29.58], [3.24, 5.0, 29.54], [1.2, 3.46, 29.18], [3.26, 7.16, 28.27], [3.13, 7.83, 40.69], [3.13, 0.12, 40.3], [1.09, 10.84, 40.32], [1.09, 8.45, 39.1], [3.13, -0.04, 37.86], [1.09, 10.57, 37.72], [3.13, 8.87, 37.56], [1.09, 0.43, 36.3], [1.09, 10.35, 35.14], [3.13, 8.68, 34.94], [3.13, 0.88, 34.73], [3.13, 10.8, 33.54], [3.11, 8.5, 32.33], [3.1, 0.68, 32.11], [1.08, 11.28, 31.99], [1.03, 8.99, 30.8], [2.97, 0.46, 29.5], [0.95, 11.12, 29.48], [3.03, 9.47, 29.15], [0.92, 1.14, 28.27]], "largest_force_eV_per_A": 0.067}, "run_times": ["structure search with the learned potential PET-MAD and D3 (94 atoms): 88 s on 16 vCPUs (Intel Xeon).", "r²SCAN+rVV10 potentials and edges of a bulk crystal in our DFT code (6 atoms): 6 s on 16 vCPUs (AMD EPYC).", "HSE06 band edges of a bulk crystal in our DFT code (6 atoms): 14 s on 16 vCPUs (Intel Xeon).", "r²SCAN+rVV10 relaxation of a slab in our DFT code, 5 runs (40 to 94 atoms): 26 to 396 s each on 16 vCPUs (AMD EPYC, Intel Xeon).", "r²SCAN+rVV10 single point of a slab in our DFT code, 5 runs (40 to 94 atoms): 54 to 213 s each on 16 vCPUs (AMD EPYC, Intel Xeon)."]}